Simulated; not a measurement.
{"formula": "Sc3Ru3SiSb2", "space_group": "P-62m", "property": "plasma frequency and Fermi velocity", "method": {"name": "r²SCAN", "program": "The DFT code and BoltzTraP2 26.3.1", "known_error": "In our tests on 28 metals, its plasma frequencies missed the measured ones by 13% in the median and were mostly too high, most of all in the magnets Fe and FeSn, at 1.7 and 2.6 times the measured."}, "notes": ["BoltzTraP2 interpolated the bands from 273 irreducible k-points. The sums over the Fermi surface are at 300 K, without spin–orbit coupling. The plasma frequency is Drude's, unscreened. All electrons are taken to have one mean free path λ, which isn't calculated. Correlations that make electrons heavier are left out."], "caution": "Some of these results are doubtful; see the notes after them.", "values": {"plasma_frequency_eV": 3.75, "rms_fermi_velocity_1e5_m_per_s": 5.77, "resistivity_times_mean_free_path_1e-16_ohm_m2": 20.7, "lowest_plasma_frequency_eV": 1.17, "highest_plasma_frequency_eV": 6.29, "resistivity_times_mean_free_path_along_best_axis_1e-16_ohm_m2": 7.54, "resistivity_times_mean_free_path_along_worst_axis_1e-16_ohm_m2": 162}, "structure": {"cell": {"a": 7.013, "c": 3.719}, "sites": [["Sc", "3f", 0.3844, 0, 0], ["Ru", "3g", 0.7679, 0, 0.5], ["Si", "1a", 0, 0, 0], ["Sb", "2d", "1/3", "2/3", 0.5]], "relaxed_in": "r²SCAN", "starting_structure": "a guess, made by putting other elements into another crystal's structure, and relaxing or resizing it with learned potentials"}, "ground_state": {"method": "r²SCAN", "program": "dft", "energy_above_hull_meV_per_atom": 0, "magnetic_order": "none"}, "notes_on_the_results": {"notes": ["The plasma frequency is 1.17 eV in the ab plane and 6.29 along c, with a root mean square of 3.75. On their own k-mesh, these sums have 0.29 states per eV and atom at the Fermi level.", "The resistivity times λ is 162 × 10⁻¹⁶ Ω m² in the ab plane and 7.54 along c, with a harmonic mean of 20.7.", "Its free electrons move almost only along one direction. Such a metal often opens a gap by a Peierls distortion, which needs a larger cell or less symmetry than the relaxation allows."]}, "run_times": {"this_property": ["r²SCAN single point with band energies (9 atoms, 396 k-points, bands at 56 k-points): 20 s on 4 vCPUs (AMD EPYC).", "r²SCAN single point with band energies, 4 runs (9 atoms, 396 k-points): from 9 s (bands at 140 k-points) to 18 s (bands at 320 k-points) on 16 vCPUs (AMD EPYC), summing to 54 s.", "BoltzTraP2, band interpolation and Boltzmann transport, 3 runs (9 atoms, 5 bands): from 4 s (56 irreducible k-points) to 5 s (273 irreducible k-points) on 4 vCPUs (AMD EPYC), summing to 13 s.", "Together these used 17 vCPU-minutes."]}}